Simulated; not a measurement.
{"series": "The slip by 1/6[1 1 -2] on (1 1 1) in fcc Ag, by normal strain", "what_changes": "the normal strain", "about": "These values are gathered from the members' own records, and the series may have further members that aren't given here. A pair of members is compared in the methods that have both. The methods disagree on it if two put it in opposite orders, each by more than any stated margin, and it's otherwise too close to tell if one is within that margin. Signs are counted likewise. A percentage is null where the mean size is within the margin. Agreement between methods doesn't show that they're right.", "quantities": [{"quantity": "the highest energy on the straight path, in mJ/m²", "methods_and_checks": [{"for": ["−3% of normal strain", "+3% of normal strain"], "about": "r²SCAN relaxed a member in the DFT code, with plane waves and PAW, and any other functional is a single point on that structure, scaled to its own volume but for HSE06 and TASK. The strain lies along the normal, with the plane's lattice held. Every functional's energy is at r²SCAN's constant normal stress, and counts the work done against that, which is most of the strain's effect, so their agreement on it says little. The energy of slip hasn't been checked against measurements. The effect of strain or of carriers hasn't been checked against measurements."}, {"for": ["none"], "about": "r²SCAN relaxed a member in the DFT code, with plane waves and PAW, and any other functional is a single point on that structure, scaled to its own volume but for HSE06 and TASK. The energy of slip hasn't been checked against measurements."}], "members": [{"member": "−3% of normal strain", "r2SCAN": 143.0, "PBEsol": 163.0, "RPBE": 124.0, "LDA": 173.0}, {"member": "none", "r2SCAN": 103.0, "PBEsol": 121.0, "RPBE": 83.8, "LDA": 131.0}, {"member": "+3% of normal strain", "r2SCAN": 74.9, "PBEsol": 92.8, "RPBE": 53.9, "LDA": 103.0}], "agreement": {"margin": 5.0, "all methods": {"on_each_member's_sign": {"agree": 3, "disagree": 0}, "on_each_pair's_order": {"agree": 3, "disagree": 0}}, "PBEsol against r2SCAN": {"on_each_member's_sign": {"agree": 3, "disagree": 0}, "on_each_pair's_order": {"agree": 3, "disagree": 0}, "mean_difference": 18.6, "mean_absolute_difference_as_percent_of_the_mean_size": 17.4, "mean_absolute_difference_in_changes_between_members_as_percent_of_their_mean_size": 3.1}, "RPBE against r2SCAN": {"on_each_member's_sign": {"agree": 3, "disagree": 0}, "on_each_pair's_order": {"agree": 3, "disagree": 0}, "mean_difference": -19.7, "mean_absolute_difference_as_percent_of_the_mean_size": 18.4, "mean_absolute_difference_in_changes_between_members_as_percent_of_their_mean_size": 2.9}, "LDA against r2SCAN": {"on_each_member's_sign": {"agree": 3, "disagree": 0}, "on_each_pair's_order": {"agree": 3, "disagree": 0}, "mean_difference": 28.7, "mean_absolute_difference_as_percent_of_the_mean_size": 26.8, "mean_absolute_difference_in_changes_between_members_as_percent_of_their_mean_size": 2.9}}}]}